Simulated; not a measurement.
{"capacitor": "A film of polar (Pca2₁) Hf₀.₅Zr₀.₅O₂ (001), 8 cation planes thick, at the polar bulk's lattice, between Ti-ended TiN(111) electrodes, polarised upwards, with one O vacancy between cation planes 6 and 7, on a site that is threefold in the bulk", "model": "It's a periodic stack at 0 K, which starts as one domain with abrupt, coherent interfaces, though the search may move their outermost anions. One slab of the electrode joins the film's top to the next image's bottom, which shorts the capacitor. The cell's area is 79.2 Å², each plane has 6 of the film's cations, and the electrodes are strained onto it. The alloy is one ordered arrangement, with the same composition in every layer, so its gap can differ from a random alloy's. Unless a change is named, the film starts stoichiometric, with each face ending in half of a plane of O, one for each outermost cation. Polarisation is counted from the cubic fluorite's, with every O kept between its two planes of cations.", "method": "Plane-wave PAW DFT in VASP 6.6.1 at 520 eV, with 2 irreducible k-points, Gaussian smearing of 0.15 eV and no spin. For each face the learned potential PET-MAD proposed structures, from a basin-hopping search of the registry and the outermost atoms' places, at one orientation of the electrode. Where it found several low ones, they were ranked by three DFT steps each, in a film of 6 cation planes whose middle was held as in the bulk. The whole stack's atoms and its third cell vector were then relaxed in r²SCAN+rVV10, with PET-MAD proposing the steps. Every other method is a single point on that structure. In that relaxed stack PET-MAD tried 6 anions to take. After three DFT steps its best starts had 0.00 eV, 0.14 eV and 0.02 eV (from the unrelaxed site) over the one that was relaxed in r²SCAN+rVV10, as a neutral cell. The defect repeats every 79 Å² (1.3×10¹⁴ cm⁻²), with its nearest image 5.2 Å away. A defect can trade electrons with the electrodes, and a charged one is then a sheet of charge, which can cost more than a dilute one would. The O goes to O₂ at 0 K, with no zero-point energy or correction of the molecule's binding. Where atoms took each other's sites, the defect is given where it ended. The emptied site is carried with the cation planes beside it. The bands' shifts are those of the electrostatic potential at the cations. A barrier is the distance from the Fermi level to the film's band edge, extrapolated to its outermost cations along the straight line of the electrostatic potential at its middle's atoms, whose slope is the field. In a polar (001) fluorite that line is fitted with a tail from each face, which falls to 31% a plane, so its field is the one that the middle would have without the faces' distortions. r²SCAN+rVV10's edges are those of a crystal that repeats the film's middle, on a Γ-centred mesh and without spin–orbit coupling. A layer's offset is null where it lacks a fifth or more of the bulk's anions.", "known_errors": "These energies have no measured values to be checked against. Faces of nearly the same energy can have very different barriers, and the search can miss a lower one. Between HfO₂, Hf₀.₅Zr₀.₅O₂ and ZrO₂ on one electrode, beyond the usual shift between those films, 30% of the barriers differed by over 0.25 eV (14% of their mean), and the worst by 2.5 eV, which can reverse the change on switching. So such a difference may come from the face that was found, and not from the film or electrode.", "numerical_checks": "The relaxation took 6 DFT points, and left a largest force of 0.022 eV/Å. A single point with spin ended with moments of up to 0.27 µB, on Ti, and an energy 0.109 eV a cell lower.", "the_film's_bulk": {"lattice": "stress-free", "atoms_in_its_cell": 12, "that_cell's_r²SCAN+rVV10_edges_A": [5.245, 5.035, 5.057], "angles_deg": [90.0, 90.0, 90.0], "gaps_eV": {"r²SCAN+rVV10": 4.59, "PBEsol": 4.03, "LDA": 3.97, "RPBE": 4.14, "TASK": 5.33, "HSE06": 5.75}, "the_polar_phase's_r²SCAN+rVV10_polarisation_across_the_film_uC_per_cm2": 54.7, "its_PBEsol_optical_permittivity": 5.22}, "the_electrodes": {"crystal": "rock-salt TiN", "face": "Ti-ended TiN(111)", "r²SCAN+rVV10_bulk_a_b_c_A": [4.222, 4.222, 4.222], "principal_strains_to_fit_the_film_percent": [1.4, 1.2], "atomic_planes": 7, "atoms_in_its_first_plane": {"Ti": 10}}, "energy_to_make_it_eV": {"r²SCAN+rVV10": 6.45, "PBEsol": 6.02, "LDA": 6.58, "RPBE": 5.34, "the_methods_agree_in_sign": "yes", "PBEsol_on_a_finer_k-mesh": 6.03, "r²SCAN+rVV10_with_spin": 6.44}, "without_the_defect": {"outcome": "It stays polar, with 90% of the bulk's polarisation across its middle, though at a face it became distorted.", "r²SCAN+rVV10_barriers_at_the_bottom_and_top_eV": {"for_electrons": [0.93, 0.39], "for_holes": [3.65, 4.19]}, "r²SCAN+rVV10_upward_field_MV_per_cm": -3.1}, "r²SCAN+rVV10_surroundings": {"the_emptied_site": {"height_above_the_bottom_cation_plane_A": 13.56, "its_nearest_atoms_before_A": "Hf 2.06; Hf 2.09; Zr 2.22; O 2.61; O 2.67; Zr 2.71; O 2.72; O 2.75", "and_after_A": "Hf 2.04; Hf 2.11; Zr 2.19; O 2.53; Zr 2.63; O 2.69; O 2.69; O 2.72"}, "electrons_that_the_electrode's_own_atoms_gain_at_the_bottom_and_top_by_Bader": [-0.02, 0.0], "cation_planes_from_the_bottom": {"height_A": [0.0, 2.49, 5.03, 7.56, 10.09, 12.62, 15.13, 17.44], "cations'_offset_above_their_layer's_anions_A": [null, 0.26, 0.27, 0.27, 0.27, 0.27, 0.17, null], "that_offset_in_the_bulk_A": [0.29, 0.29, 0.29, 0.29, 0.29, 0.29, 0.29, 0.29], "states_at_the_Fermi_level_per_eV_and_cation": [0.23, 0.013, 0.0019, 0.00093, 0.009, 0.039, 0.089, 0.33], "cations'_mean_Bader_charge_e": [2.19, 2.67, 2.67, 2.67, 2.67, 2.54, 2.4, 1.97], "that_offset_without_the_defect_A": [null, 0.25, 0.26, 0.26, 0.26, 0.26, 0.18, null], "the_defect's_shift_of_the_bands_against_the_Fermi_level_eV": [0.0, 0.0, 0.01, 0.02, 0.03, 0.05, 0.08, 0.0]}}, "r²SCAN+rVV10_structure": {"formula": "O95Hf24Zr24Ti40N30", "cell_A": [[5.245, 0.0, 0.0], [0.005, 15.105, 0.0], [0.853, -7.579, 29.935]], "only_these_atoms_are_printed": "those within 4.5 Å of the defect", "the_emptied_site_x_y_z_A": [4.5, 0.98, 13.56], "atoms_x_y_z_A": "Zr 2.53 2.48 10.06; Hf 5.12 14.92 10.12; O 0.73 1.53 10.74; O 3.40 0.83 10.87; O 4.10 3.52 11.28; O 1.45 3.87 11.33; O 1.42 13.95 11.37; O 4.06 13.53 11.39; Hf 0.22 2.55 12.53; Zr 2.87 4.85 12.59; Hf 0.24 12.60 12.62; Zr 2.85 14.90 12.73; O 1.89 1.52 13.16; O 3.99 3.45 13.75; O 1.36 3.83 13.87; O 1.21 13.97 13.89; O 4.01 13.46 13.92; Zr 2.66 2.24 14.96; Hf 5.22 4.78 15.09; Zr 2.45 12.69 15.14; Hf 4.85 14.93 15.20; O 1.02 1.19 15.98; O 3.90 3.67 16.17; O 1.03 13.69 16.38; O 1.27 3.61 16.43; O 3.77 1.19 16.53; O 3.74 13.70 16.58; Zr 2.24 15.10 17.30; Hf 5.12 2.57 17.48"}, "run_times": ["r²SCAN+rVV10 relaxation of the film's bulk crystal in VASP (12 atoms): 974 s on 32 vCPUs (AMD EPYC).", "r²SCAN+rVV10, PBEsol, LDA, RPBE, TASK band edges of the film's bulk crystal in VASP (12 atoms): 110 s on 32 vCPUs (AMD EPYC).", "HSE06 band edges of the film's bulk crystal in VASP (12 atoms): 2,856 s on 32 vCPUs (AMD EPYC).", "r²SCAN+rVV10 Berry phases and PBEsol optical permittivity of the film's bulk crystal in VASP (12 atoms): 1,084 s on 32 vCPUs (AMD EPYC).", "r²SCAN+rVV10 relaxation of an electrode's bulk crystal in VASP (8 atoms): 752 s on 16 vCPUs (AMD EPYC).", "r²SCAN+rVV10 relaxation and single points of a molecule in VASP (2 atoms): 313 s on 16 vCPUs (AMD EPYC).", "search for an interface's structure with the learned potential PET-MAD, 2 runs (142 atoms): 795 to 835 s each on 32 vCPUs (AMD EPYC).", "first relaxation of a capacitor with the learned potential PET-MAD, 8 runs (178 to 214 atoms): 18 to 47 s each on 8 vCPUs (AMD EPYC, Intel Xeon).", "r²SCAN+rVV10 relaxation of a capacitor in VASP, with steps from PET-MAD, 13 runs (178 to 214 atoms): 3,230 to 9,263 s each on 32 vCPUs (AMD EPYC, Intel Xeon).", "search for a defect's site with the learned potential PET-MAD (214 atoms): 87 s on 32 vCPUs (AMD EPYC).", "r²SCAN+rVV10 single point of a capacitor in VASP, with Bader charges by critic2, 2 runs (213 to 214 atoms): 2,076 to 2,504 s each on 32 vCPUs (AMD EPYC).", "PBEsol, LDA, RPBE single points of a capacitor in VASP, 2 runs (213 to 214 atoms): 2,857 to 4,098 s each on 32 vCPUs (AMD EPYC, Intel Xeon).", "PBEsol single point of a capacitor in VASP, 2 runs (213 to 214 atoms): 3,536 to 3,728 s each on 32 vCPUs (AMD EPYC).", "r²SCAN+rVV10 single point of a capacitor with spin in VASP, 2 runs (213 to 214 atoms): 5,934 to 6,018 s each on 32 vCPUs (AMD EPYC).", "TASK single point of a capacitor in VASP (214 atoms): 1,863 s on 32 vCPUs (AMD EPYC).", "r²SCAN+rVV10 band edges and Berry phase of a crystal that repeats the film's middle in VASP (12 atoms): 80 s on 32 vCPUs (AMD EPYC)."]}